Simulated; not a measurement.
{"material": "Pm-3m HfIr₃(110) on Fd-3m La₂Zr₂O₇(110)", "family": "metals on semiconductors and insulators", "design": {"substrate": "La2Zr2O7", "film": "HfIr3", "fit": 1}, "method": "One abrupt interface between two stoichiometric slabs in vacuum, at 0 K, with the film strained to the substrate. Indices are on the axes of each space group's standard setting. Each crystal was relaxed beforehand in r²SCAN+rVV10 in VASP. The learned potential PET-MAD ranked its faces and endings, and with D3 chose the arrangement, and but for magnetic metals and some other magnets set the film's thinning and inner displacements and each slab's far face, which DFT holds as they are. r²SCAN+rVV10 in our DFT code (PAW, 480 eV, dipole correction) relaxed up to 6 Å on each side of the interface, and the same atoms of each slab alone, for up to three pairs of endings. The values are those of the pair with the highest work of separation less the cost of its two cuts, which is the potential's less what the bare slabs gain in DFT. Band edges are those of the unstrained bulk crystals in HSE06, plus any spin–orbit shift from r²SCAN in VASP, lined up by the atoms' potentials in each slab's middle, and followed to the interface along any field there.", "check_against_measurements": {"summary": "The barriers were compared with published measurements on 249 pairs, whatever face was measured and with a pair's two barriers related by its measured gap, and were 0.45 eV off for electrons and 0.53 for holes (root mean square), with the largest misses on wide gaps. Their differences between two substrates under one metal beat predicting none, though for electrons only narrowly without the gaps of over 5 eV, but those between two metals on one substrate didn't: they were 0.44 eV off against 0.38, though 70% of those measured at 0.2 eV or more had the right sign. The works were compared with those of 62 pairs, mostly from liquid drops on ceramics or glass and then raised by 28% (the median by which the solid metals' calculated surface energies exceed their liquids' measured surface tensions), and were 0.76 J/m² too high on average, most of all on nitrides, SiC and diamond, and their differences were worse than predicting none (1.04 against 0.54 J/m²). The dipole is unchecked. Where two metals' barriers were calculated to differ by 0.65 eV or more, the measured difference was typically a third of that, so a ranking of metals is the calculation's, and may not hold in real contacts. The 25 electron barriers that were calculated at 0.6 eV or less, with 1.5 eV or more for holes, were 0.5 eV too low on average. About a fifth of the library was added after this comparison: most of its magnets, ordered alloys and semimetals, every crystal of over 24 atoms, and those with Pr, Nd or a noble gas. Eleven electron barriers with those metals, seven of them Cr's, were then 0.77 eV off, or 0.43 without Cr on BN, which was 2.2 eV too low. Three more were stopped unfinished.", "properties": {"electron barrier": {"bar": "missed, with an error in a change of substrate of 0.63 eV, against a bar of 0.40 and 1.31 for predicting no change", "least_change_taken_as_resolved": "0.65 eV"}, "hole barrier": {"bar": "missed, with an error in a change of substrate of 0.80 eV, against a bar of 0.40 and 1.71 for predicting no change", "least_change_taken_as_resolved": "0.8 eV"}}, "failed": {"a barrier's change between two metals on one substrate": "an error of 0.44 eV, against a bar of 0.40 and 0.38 for predicting no change", "work of separation": "an error in a change of 1.04 J/m², against a bar of 0.45 and 0.54 for predicting no change"}}, "known_limit": "Against measurements of liquid metals on crystals with a gap, this method's works of separation did worse than predicting no change. They are those of ideal, clean faces, and can be many times the measured ones, above all on diamond, SiC and nitrides. Our DFT code often warns that a k-mesh, which is shifted off Γ, lacks the crystal's symmetry. For 107 bulk crystals with that warning, the HSE06 gaps were within 0.1 eV of VASP's. Its effect on the slabs is untested.", "warnings": ["Nothing tests how far the two crystals would react in time, or whether this interface could be grown. Other faces, endings or oxygen contents can give very different values."], "caution": "Some of these results are doubtful; see the notes after them.", "substrate": {"formula": "La2Zr2O7", "space_group": "Fd-3m", "lattice_lengths_A": [10.784, 10.784, 10.784], "face": "(110)", "cells_in_the_ending": 1, "outer_planes_before_relaxing": "O₂, LaZr at 0.3 Å, O₂ at 0.7 Å, La₂Zr₂O₆ at 2.2 Å (the cut goes through a plane of O₄, and leaves it partly filled, with O₂)", "on_the_relaxed_bare_face": "each element's outermost atom lies at a depth of 0.0 Å for O, 0.2 Å for La and 0.3 Å for Zr", "hse06_gap_eV": 5.55, "r2scan_rvv10_gap_without_spin_orbit_coupling_eV": 4.49, "spin_orbit_coupling_included": true, "bare_ionisation_energy_eV": 6.64, "bare_electron_affinity_eV": 1.1}, "film": {"formula": "HfIr3", "space_group": "Pm-3m", "lattice_lengths_A": [3.926, 3.926, 3.926], "face": "(110)", "cells_in_the_ending": 1, "outer_planes_before_relaxing": "HfIr, Ir₂ at 1.4 Å, HfIr at 2.8 Å", "on_the_relaxed_bare_face": "each element's outermost atom lies at a depth of 0.0 Å for Hf and 0.0 Å for Ir", "note": "The lattice lengths are the unstrained crystal's, and the bare levels the strained film's.", "bare_work_function_eV": 4.09}, "fit": "4 cells of HfIr₃(110) on 1 of La₂Zr₂O₇(110), with [001] along [1-10], in 82.2 Å² and 190 atoms; the film is strained by −2.9% and −2.9% in the plane and +1.8% along its normal", "values": {"electron_barrier_eV": 1.98, "hole_barrier_eV": 3.57, "work_of_separation_J_per_m2": 1.57, "shortest_distance_across_A": 2.01, "interface_dipole_eV": 1.02}, "standard_errors": {}, "definitions": {"electron_barrier_eV": "The substrate's conduction edge less the Fermi level.", "hole_barrier_eV": "The Fermi level less the substrate's valence edge.", "work_of_separation_J_per_m2": "The energy to part the interface into two relaxed slabs, with the film still strained.", "shortest_distance_across_A": "The shortest distance between an atom of the substrate and one of the film.", "interface_dipole_eV": "How far joining raises the film's levels against the substrate's, from where a common vacuum level puts them."}, "search": ["the learned potential PET-MAD, with D3's dispersion, relaxed 32 placings of 2 pairs of endings, and has a work of separation of 1.79 J/m² for this one", "La₂Zr₂O₇ ends, before relaxing and in one cell of its face, in O₂, LaZr at 0.3 Å, O₂ at 0.7 Å, La₂Zr₂O₆ at 2.2 Å (the cut goes through a plane of O₄, and leaves it partly filled, with O₂)", "HfIr₃ ends, before relaxing and in one cell of its face, in HfIr, Ir₂ at 1.4 Å, HfIr at 2.8 Å"], "other_endings": ["in the same DFT with HfIr₃ ending in Ir₂, HfIr at 1.4 Å, Ir₂ at 2.8 Å, which ranks 0.10 J/m² behind: electron barrier 2.11 eV, hole barrier 3.44 eV, dipole +1.55 eV and work of separation 1.44 J/m², with a bare work function of 4.75 eV for HfIr₃ and Ir–O nearest across (its joined cell's furthest atom, of O, moved 0.38 Å)"], "bonding": "shortest distance across 2.01 Å (Hf–O, the film's atom first); contacts within 1.17 times their covalent radii and 0.7 Å of both atoms' shortest: Hf–O 4.9 per nm² at 2.01–2.06 Å, Ir–Zr 3.6 per nm² at 2.77–3.25 Å, Ir–La 4.9 per nm² at 2.96–3.66 Å", "structure": {"cell_A": [[7.625, 0.0, 0.0], [0.0, 10.784, 0.0], [0.0, 0.0, 48.0]], "symbols": "O O La Zr O O La La Zr Zr O O O O O O O O O O La La Zr Zr O O O O La La Zr Zr O O O O O O O O O O La La Zr Zr O O O O La La Zr Zr O O O O O O O O O O La La Zr Zr O O O O La La Zr Zr O O O O O O O O O O La La Zr Zr O O O O La La Zr Zr O O O O O O O O La Zr O O Ir Ir Hf Ir Ir Ir Hf Ir Ir Ir Hf Ir Ir Ir Hf Ir Ir Ir Hf Ir Ir Ir Hf Ir Ir Ir Hf Ir Ir Ir Hf Ir Ir Ir Hf Ir Ir Ir Hf Ir Ir Ir Hf Ir Ir Ir Hf Ir Ir Ir Hf Ir Ir Ir Hf Ir Ir Ir Hf Ir Ir Ir Hf Ir Ir Ir Hf Ir Ir Ir Hf Ir Ir Ir Hf Ir Ir Ir Hf Ir", "substrate_atoms": 110, "positions_from_the_learned_potential_A": [[5.93, 8.13, 7.14], [1.7, 8.14, 7.13], [3.81, 9.62, 7.36], [7.62, 9.26, 7.46], [1.49, 0.01, 7.69], [6.13, 0.01, 7.69], [1.93, 6.74, 9.14], [5.7, 6.74, 9.13], [1.81, 1.2, 9.3], [5.82, 1.2, 9.3], [3.81, 8.34, 9.17], [0.0, 5.55, 9.29], [0.0, 2.13, 9.23], [3.81, 0.68, 9.01], [0.0, 8.57, 9.29], [3.81, 5.23, 9.22], [1.6, 10.75, 10.83], [2.25, 2.71, 10.68], [5.37, 2.71, 10.67], [6.03, 10.75, 10.83], [7.62, 4.05, 10.98], [3.81, 9.31, 11.21], [7.62, 9.36, 11.21], [3.81, 4.12, 10.99], [6.03, 8.11, 11.46], [5.38, 5.39, 11.49], [2.24, 5.39, 11.49], [1.6, 8.11, 11.47], [5.72, 1.35, 13.02], [1.91, 1.35, 13.02], [5.72, 6.74, 13.02], [1.91, 6.74, 13.02], [0.0, 2.7, 13.02], [3.81, 0.0, 13.02], [3.81, 7.63, 13.02], [0.0, 5.85, 13.02], [3.81, 3.16, 13.02], [0.0, 10.32, 13.02], [5.39, 5.39, 14.6], [6.05, 8.09, 14.6], [1.58, 8.09, 14.6], [2.23, 5.39, 14.6], [3.81, 9.44, 14.93], [0.0, 4.04, 14.93], [3.81, 4.04, 14.93], [0.0, 9.44, 14.93], [2.23, 2.7, 15.26], [1.58, 0.0, 15.26], [6.05, 0.0, 15.26], [5.39, 2.7, 15.26], [1.91, 6.74, 16.84], [5.72, 6.74, 16.84], [1.91, 1.35, 16.84], [5.72, 1.35, 16.84], [3.81, 8.09, 16.84], [0.0, 5.39, 16.84], [0.0, 2.23, 16.84], [3.81, 0.46, 16.84], [0.0, 8.55, 16.84], [3.81, 4.93, 16.84], [1.58, 0.0, 18.42], [2.23, 2.7, 18.42], [5.39, 2.7, 18.42], [6.05, 0.0, 18.42], [0.0, 4.04, 18.74], [3.81, 9.44, 18.74], [0.0, 9.44, 18.74], [3.81, 4.04, 18.74], [6.05, 8.09, 19.07], [5.39, 5.39, 19.07], [2.23, 5.39, 19.07], [1.58, 8.09, 19.07], [5.72, 1.35, 20.65], [1.91, 1.35, 20.65], [5.72, 6.74, 20.65], [1.91, 6.74, 20.65], [0.0, 2.7, 20.65], [3.81, 0.0, 20.65], [3.81, 7.63, 20.65], [0.0, 5.85, 20.65], [3.81, 3.16, 20.65], [0.0, 10.32, 20.65], [5.36, 5.33, 22.14], [6.15, 8.03, 22.36], [1.48, 8.03, 22.36], [2.26, 5.34, 22.14], [3.81, 9.38, 22.57], [7.62, 4.07, 22.61], [3.81, 4.02, 22.59], [7.62, 9.5, 22.53], [2.25, 2.65, 22.94], [1.68, 10.75, 22.67], [5.94, 10.75, 22.67], [5.38, 2.66, 22.94], [2.04, 6.52, 24.43], [5.59, 6.53, 24.43], [1.77, 1.23, 24.27], [5.86, 1.22, 24.27], [3.81, 8.2, 24.57], [0.0, 5.58, 24.27], [0.0, 2.22, 24.29], [3.81, 0.4, 24.27], [7.61, 10.23, 24.7], [3.82, 5.02, 24.4], [2.13, 1.21, 26.26], [5.48, 1.22, 26.26], [3.82, 9.95, 26.33], [7.62, 9.3, 26.56], [6.18, 7.84, 26.34], [1.42, 7.83, 26.34], [3.81, 3.18, 40.86], [3.82, 5.86, 40.87], [1.91, 7.22, 39.55], [1.91, 4.52, 39.62], [3.81, 5.87, 38.16], [3.81, 3.17, 38.16], [1.9, 4.52, 36.75], [1.91, 7.22, 36.74], [3.81, 3.18, 35.34], [3.81, 5.87, 35.35], [1.91, 7.22, 33.93], [1.91, 4.52, 33.93], [3.81, 5.87, 32.52], [3.81, 3.17, 32.52], [1.91, 4.51, 31.11], [1.91, 7.21, 31.08], [3.81, 3.18, 29.62], [3.81, 5.86, 29.67], [1.88, 7.19, 28.26], [1.91, 4.53, 28.34], [3.81, 8.57, 40.86], [3.82, 0.47, 40.87], [1.91, 1.83, 39.55], [1.91, 9.92, 39.62], [3.81, 0.48, 38.16], [3.81, 8.57, 38.16], [1.9, 9.91, 36.75], [1.91, 1.83, 36.74], [3.81, 8.57, 35.34], [3.81, 0.48, 35.35], [1.91, 1.83, 33.93], [1.91, 9.91, 33.93], [3.81, 0.49, 32.52], [3.81, 8.55, 32.53], [1.92, 9.91, 31.18], [1.92, 1.83, 31.07], [3.81, 8.56, 29.63], [3.81, 0.5, 29.64], [1.91, 1.84, 28.16], [1.87, 9.93, 28.48], [0.0, 3.18, 40.86], [0.0, 5.86, 40.87], [5.72, 7.22, 39.55], [5.72, 4.52, 39.62], [7.62, 5.87, 38.16], [0.0, 3.17, 38.16], [5.72, 4.52, 36.75], [5.72, 7.22, 36.74], [0.0, 3.18, 35.34], [7.63, 5.87, 35.35], [5.72, 7.22, 33.93], [5.72, 4.52, 33.93], [0.0, 5.87, 32.52], [0.0, 3.17, 32.51], [5.71, 4.51, 31.11], [5.71, 7.21, 31.08], [7.63, 3.18, 29.62], [7.63, 5.85, 29.68], [5.75, 7.19, 28.26], [5.72, 4.53, 28.34], [0.0, 8.57, 40.86], [0.0, 0.47, 40.87], [5.72, 1.83, 39.55], [5.72, 9.92, 39.62], [7.62, 0.48, 38.16], [0.0, 8.57, 38.16], [5.72, 9.91, 36.75], [5.72, 1.83, 36.74], [0.0, 8.57, 35.34], [7.63, 0.48, 35.35], [5.72, 1.83, 33.93], [5.72, 9.91, 33.93], [0.0, 0.49, 32.51], [0.0, 8.56, 32.53], [5.71, 9.91, 31.19], [5.71, 1.83, 31.07], [0.0, 8.54, 29.7], [0.0, 0.5, 29.69], [5.71, 1.84, 28.16], [5.76, 9.93, 28.48]], "relaxed_positions_A": [[5.93, 8.13, 7.14], [1.7, 8.14, 7.13], [3.81, 9.62, 7.36], [7.62, 9.26, 7.46], [1.49, 0.01, 7.69], [6.13, 0.01, 7.69], [1.93, 6.74, 9.14], [5.7, 6.74, 9.13], [1.81, 1.2, 9.3], [5.82, 1.2, 9.3], [3.81, 8.34, 9.17], [0.0, 5.55, 9.29], [0.0, 2.13, 9.23], [3.81, 0.68, 9.01], [0.0, 8.57, 9.29], [3.81, 5.23, 9.22], [1.6, 10.75, 10.83], [2.25, 2.71, 10.68], [5.37, 2.71, 10.67], [6.03, 10.75, 10.83], [7.62, 4.05, 10.98], [3.81, 9.31, 11.21], [7.62, 9.36, 11.21], [3.81, 4.12, 10.99], [6.03, 8.11, 11.46], [5.38, 5.39, 11.49], [2.24, 5.39, 11.49], [1.6, 8.11, 11.47], [5.72, 1.35, 13.02], [1.91, 1.35, 13.02], [5.72, 6.74, 13.02], [1.91, 6.74, 13.02], [0.0, 2.7, 13.02], [3.81, 0.0, 13.02], [3.81, 7.63, 13.02], [0.0, 5.85, 13.02], [3.81, 3.16, 13.02], [0.0, 10.32, 13.02], [5.39, 5.39, 14.6], [6.05, 8.09, 14.6], [1.58, 8.09, 14.6], [2.23, 5.39, 14.6], [3.81, 9.44, 14.93], [0.0, 4.04, 14.93], [3.81, 4.04, 14.93], [0.0, 9.44, 14.93], [2.23, 2.7, 15.26], [1.58, 0.0, 15.26], [6.05, 0.0, 15.26], [5.39, 2.7, 15.26], [1.91, 6.74, 16.84], [5.72, 6.74, 16.84], [1.91, 1.35, 16.84], [5.72, 1.35, 16.84], [3.81, 8.09, 16.84], [0.0, 5.39, 16.84], [0.0, 2.23, 16.84], [3.81, 0.46, 16.84], [0.0, 8.55, 16.84], [3.81, 4.93, 16.84], [1.58, 0.0, 18.42], [2.23, 2.7, 18.42], [5.39, 2.7, 18.42], [6.05, 0.0, 18.42], [0.0, 4.04, 18.74], [3.81, 9.44, 18.74], [0.0, 9.44, 18.74], [3.81, 4.04, 18.74], [6.05, 8.09, 19.07], [5.39, 5.39, 19.07], [2.23, 5.39, 19.07], [1.58, 8.09, 19.07], [5.72, 1.35, 20.65], [1.91, 1.35, 20.65], [5.72, 6.74, 20.65], [1.91, 6.74, 20.65], [0.0, 2.7, 20.65], [3.81, 0.0, 20.65], [3.81, 7.63, 20.65], [0.0, 5.85, 20.65], [3.81, 3.16, 20.65], [0.0, 10.32, 20.65], [5.37, 5.34, 22.15], [6.14, 8.04, 22.36], [1.49, 8.04, 22.36], [2.26, 5.34, 22.15], [3.81, 9.38, 22.57], [7.63, 4.06, 22.62], [3.81, 4.04, 22.6], [7.62, 9.5, 22.54], [2.25, 2.67, 22.95], [1.68, 10.75, 22.67], [5.95, 10.75, 22.67], [5.37, 2.67, 22.95], [2.03, 6.55, 24.42], [5.6, 6.55, 24.42], [1.78, 1.23, 24.27], [5.84, 1.23, 24.27], [3.81, 8.21, 24.59], [-0.0, 5.57, 24.28], [0.0, 2.18, 24.28], [3.81, 0.4, 24.27], [7.62, 10.14, 24.71], [3.81, 5.04, 24.4], [2.14, 1.19, 26.27], [5.49, 1.19, 26.27], [3.81, 9.95, 26.34], [7.62, 9.3, 26.61], [6.2, 7.8, 26.37], [1.42, 7.8, 26.37], [3.81, 3.16, 40.94], [3.82, 5.84, 40.94], [1.91, 7.2, 39.62], [1.91, 4.5, 39.7], [3.81, 5.85, 38.23], [3.81, 3.15, 38.23], [1.9, 4.5, 36.82], [1.91, 7.19, 36.82], [3.81, 3.15, 35.42], [3.81, 5.85, 35.42], [1.91, 7.19, 34.01], [1.91, 4.5, 34.0], [3.81, 5.84, 32.59], [3.81, 3.15, 32.59], [1.91, 4.49, 31.19], [1.92, 7.19, 31.13], [3.81, 3.17, 29.65], [3.81, 5.83, 29.69], [1.88, 7.2, 28.29], [1.9, 4.5, 28.43], [3.81, 8.55, 40.94], [3.82, 0.45, 40.94], [1.91, 1.8, 39.62], [1.91, 9.89, 39.7], [3.81, 0.45, 38.23], [3.81, 8.54, 38.23], [1.9, 9.89, 36.82], [1.91, 1.8, 36.82], [3.81, 8.54, 35.42], [3.81, 0.45, 35.42], [1.91, 1.8, 34.01], [1.91, 9.89, 34.0], [3.81, 0.47, 32.6], [3.81, 8.53, 32.6], [1.92, 9.89, 31.26], [1.91, 1.8, 31.11], [3.81, 8.54, 29.71], [3.81, 0.48, 29.7], [1.92, 1.78, 28.18], [1.87, 9.91, 28.57], [-0.0, 3.16, 40.94], [0.0, 5.84, 40.94], [5.72, 7.2, 39.62], [5.72, 4.5, 39.7], [7.62, 5.85, 38.23], [0.0, 3.15, 38.23], [5.72, 4.5, 36.82], [5.72, 7.19, 36.82], [-0.0, 3.15, 35.42], [7.62, 5.85, 35.42], [5.72, 7.19, 34.01], [5.72, 4.5, 34.0], [-0.0, 5.84, 32.59], [-0.0, 3.15, 32.59], [5.71, 4.49, 31.19], [5.71, 7.19, 31.13], [7.63, 3.16, 29.66], [7.63, 5.82, 29.71], [5.75, 7.2, 28.29], [5.73, 4.5, 28.43], [-0.0, 8.55, 40.94], [0.0, 0.45, 40.94], [5.72, 1.8, 39.62], [5.72, 9.89, 39.7], [7.62, 0.45, 38.23], [0.0, 8.54, 38.23], [5.72, 9.89, 36.82], [5.72, 1.8, 36.82], [-0.0, 8.54, 35.42], [7.62, 0.45, 35.42], [5.72, 1.8, 34.01], [5.72, 9.89, 34.0], [-0.0, 0.47, 32.59], [-0.0, 8.53, 32.6], [5.71, 9.89, 31.26], [5.71, 1.8, 31.11], [-0.0, 8.51, 29.76], [-0.0, 0.48, 29.76], [5.71, 1.78, 28.18], [5.76, 9.91, 28.57]], "largest_force_eV_per_A": 0.056}, "notes_on_the_results": {"warnings": ["La₂Zr₂O₇'s bare levels, and so the dipole, are those of its partly filled plane, and may be far from a real surface's. So may the line-up, where the crystals hardly bond.", "The joined cell has rearranged, moving an atom of O in La₂Zr₂O₇ by 1.6 Å, and another search could end elsewhere.", "The crystals have begun to react or mix, and the values include that. These atoms have lost at least half of their shortest bonds to their own crystal, and are bonded to the other: 2 O of La₂Zr₂O₇ (from Zr to Hf)."]}, "run_times": ["structure search with the learned potential PET-MAD and D3 (190 atoms): 442 s on 16 vCPUs (AMD EPYC).", "r²SCAN+rVV10 potentials and edges of a bulk crystal in our DFT code (22 atoms): 9 s on 16 vCPUs (AMD EPYC).", "HSE06 band edges of a bulk crystal in our DFT code (22 atoms): 13 s on 60 vCPUs (AMD EPYC).", "r²SCAN+rVV10 relaxation of a slab in our DFT code, 5 runs (80 to 190 atoms): 92 to 1,197 s each on 16 vCPUs (Intel Xeon).", "r²SCAN+rVV10 single point of a slab in our DFT code, 2 runs (190 atoms): 309 to 488 s each on 60 vCPUs (Intel Xeon).", "r²SCAN+rVV10 single point of a slab in our DFT code, 3 runs (80 to 110 atoms): 56 to 254 s each on 16 vCPUs (AMD EPYC, Intel Xeon)."]}